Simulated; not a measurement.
{"series": "Adsorption of Ru(EtCp)(dmpd) on TiN(111)", "what_changes": "how the surface is ended", "about": "These values are gathered from the members' own records, and the series may have further members that aren't given here. A pair of members is compared in the methods that have both. The methods disagree on it if two put it in opposite orders, each by more than any stated margin, and it's otherwise too close to tell if one is within that margin. Signs are counted likewise. A percentage is null where the mean size is within the margin. Agreement between methods doesn't show that they're right.", "quantities": [{"quantity": "adsorption energy, in eV", "methods_and_checks": ["Plane-wave PAW DFT, with one adsorbate in a periodic slab's cell. A learned potential proposed the poses, r²SCAN+rVV10 relaxed the best, and the other functionals took its lowest structure, which they relaxed again on metals and left as it was elsewhere, so another form may be lower in them. Each value is for the lowest structure found in which the adsorbate stays whole, counted from the clean slab and the free adsorbate, and is negative for binding. A member that reacted in every start, or in effect in its lowest structure, is missing. Reactions weren't searched for and no barrier was calculated, so a member with no remark on a lower product may be only metastable too. Members can also differ in their cell, as each one's coverage shows, and unlike surfaces in their slab's thickness and in how fully they're ended."], "members": [{"member": "TiN(111), with a full layer of NH in the places of the next N", "note": "1.1 per nm²; no bond to the surface; without the slab its periodic images attract it by 0.09 eV in r²SCAN+rVV10; its class is unchecked against measurements", "r²SCAN+rVV10": -0.91, "rev-vdW-DF2": -0.78, "vdW-DF2": -0.83}, {"member": "TiN(111), with a full layer of O in the places of the next N", "note": "1.1 per nm²; Ru bonded to the surface's Ti at 2.78 Å, with 3 Ti–N bonds of the slab opened; its class is unchecked against measurements", "r²SCAN+rVV10": -1.49, "rev-vdW-DF2": -1.25, "vdW-DF2": -1.72}, {"member": "TiN(111), with a full layer of O in the places of the next N, and H on one O in three", "note": "1.1 per nm²; no bond to the surface; its class is unchecked against measurements", "r²SCAN+rVV10": -1.3, "rev-vdW-DF2": -1.13, "vdW-DF2": -1.11}], "agreement": {"margin": 0.05, "all methods": {"on_each_member's_sign": {"agree": 3, "disagree": 0}, "on_each_pair's_order": {"agree": 3, "disagree": 0}}, "rev-vdW-DF2 against r²SCAN+rVV10": {"on_each_member's_sign": {"agree": 3, "disagree": 0}, "on_each_pair's_order": {"agree": 3, "disagree": 0}, "mean_difference": 0.18, "mean_absolute_difference_as_percent_of_the_mean_size": 14.6, "mean_absolute_difference_in_changes_between_members_as_percent_of_their_mean_size": 19.0}, "vdW-DF2 against r²SCAN+rVV10": {"on_each_member's_sign": {"agree": 3, "disagree": 0}, "on_each_pair's_order": {"agree": 3, "disagree": 0}, "mean_difference": 0.0133, "mean_absolute_difference_as_percent_of_the_mean_size": 13.5, "mean_absolute_difference_in_changes_between_members_as_percent_of_their_mean_size": 72.4}}}]}